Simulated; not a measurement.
{"material": "P6₃mc BeO(10-10) on C2/m MnPS₃(001)", "family": "junctions of semiconductors and insulators", "design": {"substrate": "MnPS3", "film": "BeO", "fit": 1}, "method": "One abrupt interface between two stoichiometric slabs in vacuum, at 0 K, with the film strained to the substrate. Indices are on the axes of each space group's standard setting. Each crystal was relaxed beforehand in r²SCAN+rVV10 in VASP. The learned potential PET-MAD ranked its faces and endings, and with D3 chose the arrangement, and but for magnetic metals and some other magnets set the film's thinning and inner displacements and each slab's far face, which DFT holds as they are. r²SCAN+rVV10 in our DFT code (PAW, 480 eV, dipole correction) relaxed up to 6 Å on each side of the interface, and the same atoms of each slab alone, for up to three pairs of endings. The values are those of the pair with the highest work of separation less the cost of its two cuts, which is the potential's less what the bare slabs gain in DFT. Band edges are those of the unstrained bulk crystals in HSE06, plus any spin–orbit shift from r²SCAN in VASP, lined up by the atoms' potentials in each slab's middle, and followed to the interface along any field there.", "check_against_measurements": {"summary": "The valence offsets were compared with published measurements on 103 pairs, whatever face was measured, and the conduction offsets on 40, many of them derived from measured gaps. They were 0.91 and 0.93 eV off (root mean square). Half of the valence offsets were within 0.38 eV, but 19 missed by over 1 eV, and the worst by 3.9 eV. Sorted afterwards, those with a face that is said to be made neutral by a partly filled plane, or with a warning of a field, did no better than predicting no change, and those with a gap of over 6 eV were about 1.2 eV off. The work and the dipole are unchecked. About a fifth of the library was added after this comparison: most of its magnets, ordered alloys and semimetals, every crystal of over 24 atoms, and those with Pr, Nd or a noble gas.", "properties": {"valence offset": {"bar": "missed, with a mean error in a change of 0.92 eV, against a bar of 0.35 and 1.76 for predicting no change", "least_change_taken_as_resolved": "0.95 eV"}, "conduction offset": {"bar": "missed, with a mean error in a change of 0.70 eV, against a bar of 0.35 and 1.42 for predicting no change", "least_change_taken_as_resolved": "0.95 eV"}}}, "warnings": ["HSE06 can miss a magnet's gap by over 1 eV. It makes those of iron(III)'s and chromium(III)'s oxides too wide, and those of manganese(II)'s compounds too narrow.", "Nothing tests how far the two crystals would react in time, or whether this interface could be grown. Other faces, endings or oxygen contents can give very different values."], "substrate": {"formula": "MnPS3", "space_group": "C2/m", "lattice_lengths_A": [6.027, 10.438, 6.794], "face": "(001)", "cells_in_the_ending": 1, "outer_planes_before_relaxing": "S₃, P at 0.5 Å, Mn₂ at 1.6 Å, P at 2.7 Å", "on_the_relaxed_bare_face": "each element's outermost atom lies at a depth of 0.0 Å for S, 0.5 Å for P and 1.6 Å for Mn", "space_group_note": "The group is that without the spins. The cell was relaxed in a magnetic order of lower symmetry.", "hse06_gap_eV": 2.99, "r2scan_rvv10_gap_without_spin_orbit_coupling_eV": 1.91, "spin_orbit_coupling_included": false, "bare_ionisation_energy_eV": 6.69, "bare_electron_affinity_eV": 3.7}, "film": {"formula": "BeO", "space_group": "P6_3mc", "lattice_lengths_A": [2.689, 2.689, 4.366], "face": "(10-10)", "cells_in_the_ending": 1, "outer_planes_before_relaxing": "BeO, BeO at 0.8 Å, BeO at 2.3 Å", "on_the_relaxed_bare_face": "each element's outermost atom lies at a depth of 0.0 Å for O and 0.2 Å for Be", "note": "The lattice lengths are the unstrained crystal's, and the bare levels the strained film's.", "hse06_gap_eV": 9.59, "r2scan_rvv10_gap_without_spin_orbit_coupling_eV": 8.51, "spin_orbit_coupling_included": false, "bare_ionisation_energy_eV": 8.5, "bare_electron_affinity_eV": -1.1}, "fit": "8 cells of BeO(10-10) on 3 of MnPS₃(001), with [1-213] along [010], in 94.4 Å² and 314 atoms; the film is strained by +3.5% and −2.9% in the plane and +0.3% along its normal", "values": {"valence_offset_eV": -1.73, "conduction_offset_eV": 4.87, "work_of_separation_J_per_m2": 0.31, "shortest_distance_across_A": 3.06, "interface_dipole_eV": 0.07, "alignment": "straddling (type I), with the lower conduction edge in MnPS₃ and the higher valence edge in MnPS₃"}, "standard_errors": {}, "definitions": {"valence_offset_eV": "The film's valence edge less the substrate's.", "conduction_offset_eV": "The film's conduction edge less the substrate's.", "work_of_separation_J_per_m2": "The energy to part the interface into two relaxed slabs, with the film still strained.", "shortest_distance_across_A": "The shortest distance between an atom of the substrate and one of the film.", "interface_dipole_eV": "How far joining raises the film's levels against the substrate's, from where a common vacuum level puts them."}, "search": ["the learned potential PET-MAD, with D3's dispersion, relaxed 32 placings, and has a work of separation of 0.35 J/m² for this one", "MnPS₃ ends, before relaxing and in one cell of its face, in S₃, P at 0.5 Å, Mn₂ at 1.6 Å, P at 2.7 Å", "BeO ends, before relaxing and in one cell of its face, in BeO, BeO at 0.8 Å, BeO at 2.3 Å", "the potential has no spin, and was given Mg in place of Mn", "in the search, magnetic MnPS₃ kept its bulk's structure throughout"], "other_endings": [], "bonding": "shortest distance across 3.06 Å (O–S, the film's atom first); contacts within 1.17 times their covalent radii and 0.7 Å of both atoms' shortest: none", "magnetism": ["bulk MnPS₃ is antiferromagnetic, with 4.4 µB on Mn, which came lowest from 10 collinear starts in VASP's r²SCAN before it was relaxed, though another nearly ties with it; longer and non-collinear orders weren't tried, and the real crystal's may differ", "in our DFT code's spheres, which differ from VASP's, its magnetic atoms nearest the interface have 4.3 µB on Mn, against 4.3 µB on Mn at the bare face; inside the slab they have 4.3 µB on Mn", "MnPS₃'s cells are counted as magnetic ones, and its slab's moments needn't cancel", "with spins started as in the bulk, the joined cell has 0.0 µB, and its parts 0.0"], "moments_of_the_structures_atoms_bohr_magnetons": [0.0, -0.0, 0.0, 0.0, 4.33, -4.34, 0.0, -0.0, 0.0, 0.0, -0.0, -0.0, 0.0, -0.0, 4.33, -4.33, 0.0, -0.0, 0.0, 0.0, 0.0, 0.0, 0.0, -0.0, 4.33, -4.33, -0.0, -0.0, -0.0, 0.0, 0.0, -0.0, 0.0, 0.0, 4.34, -4.34, 0.0, -0.0, 0.0, 0.0, -0.0, -0.0, 0.0, 0.0, 4.33, -4.33, -0.0, -0.0, 0.0, 0.0, -0.0, 0.0, 0.0, -0.0, 4.33, -4.31, -0.0, 0.0, -0.0, 0.0, 0.0, -0.0, 0.0, 0.0, 4.34, -4.33, -0.0, -0.0, 0.0, 0.0, -0.0, -0.0, 0.0, 0.0, 4.33, -4.33, -0.0, -0.0, 0.0, 0.0, -0.0, -0.0, -0.0, -0.0, 4.32, -4.32, -0.0, -0.0, 0.0, 0.0, 0.0, 0.0, 0.0, 0.0, -0.0, 0.0, 0.0, 0.0, -0.0, 0.0, -0.0, 0.0, -0.0, 0.0, -0.0, 0.0, 0.0, 0.0, 0.0, 0.0, 0.0, 0.0, -0.0, -0.0, -0.0, 0.0, -0.0, -0.0, -0.0, -0.0, 0.0, 0.0, 0.0, 0.0, 0.0, 0.0, -0.0, 0.0, -0.0, 0.0, -0.0, 0.0, 0.0, 0.0, -0.0, 0.0, -0.0, 0.0, -0.0, -0.0, -0.0, -0.0, 0.0, -0.0, -0.0, 0.0, -0.0, 0.0, 0.0, 0.0, 0.0, 0.0, 0.0, 0.0, -0.0, 0.0, -0.0, -0.0, -0.0, 0.0, -0.0, 0.0, 0.0, 0.0, -0.0, 0.0, -0.0, -0.0, 0.0, -0.0, 0.0, -0.0, 0.0, 0.0, 0.0, 0.0, 0.0, 0.0, 0.0, 0.0, 0.0, 0.0, -0.0, 0.0, -0.0, -0.0, -0.0, 0.0, 0.0, 0.0, 0.0, 0.0, 0.0, 0.0, -0.0, 0.0, -0.0, 0.0, -0.0, 0.0, -0.0, -0.0, 0.0, 0.0, -0.0, 0.0, -0.0, 0.0, 0.0, 0.0, -0.0, 0.0, 0.0, -0.0, -0.0, 0.0, -0.0, 0.0, -0.0, 0.0, 0.0, 0.0, -0.0, 0.0, -0.0, 0.0, -0.0, 0.0, -0.0, -0.0, -0.0, 0.0, 0.0, 0.0, -0.0, 0.0, 0.0, 0.0, -0.0, 0.0, -0.0, 0.0, -0.0, 0.0, -0.0, -0.0, -0.0, 0.0, 0.0, 0.0, -0.0, 0.0, 0.0, -0.0, -0.0, 0.0, 0.0, -0.0, 0.0, 0.0, 0.0, 0.0, -0.0, 0.0, 0.0, 0.0, -0.0, 0.0, 0.0, 0.0, -0.0, 0.0, 0.0, 0.0, -0.0, 0.0, -0.0, -0.0, -0.0, -0.0, 0.0, -0.0, 0.0, -0.0, -0.0, -0.0, -0.0, -0.0, -0.0, 0.0, 0.0, 0.0, 0.0, 0.0, -0.0, 0.0, 0.0, 0.0, -0.0, 0.0, 0.0, 0.0, 0.0, 0.0, 0.0, 0.0, 0.0, 0.0, 0.0, 0.0, 0.0, -0.0, -0.0, -0.0], "structure": {"cell_A": [[0.0, 10.438, 0.0], [-9.041, 5.219, 0.0], [0.0, 0.0, 48.0]], "symbols": "S S S P Mn Mn P S S S S S S P Mn Mn P S S S S S S P Mn Mn P S S S S S S P Mn Mn P S S S S S S P Mn Mn P S S S S S S P Mn Mn P S S S S S S P Mn Mn P S S S S S S P Mn Mn P S S S S S S P Mn Mn P S S S Be O Be O Be O Be O Be O Be O Be O Be O Be O Be O Be O Be O Be O Be O Be O Be O Be O Be O Be O Be O Be O Be O Be O Be O Be O Be O Be O Be O Be O Be O Be O Be O Be O Be O Be O Be O Be O Be O Be O Be O Be O Be O Be O Be O Be O Be O Be O Be O Be O Be O Be O Be O Be O Be O Be O Be O Be O Be O Be O Be O Be O Be O Be O Be O Be O Be O Be O Be O Be O Be O Be O Be O Be O Be O Be O Be O Be O Be O Be O Be O Be O Be O Be O Be O Be O Be O Be O Be O Be O Be O Be O Be O Be O Be O Be O Be O Be O Be O Be O Be O Be O Be O Be O Be O Be O Be O Be O Be O Be O Be O Be O Be O", "substrate_atoms": 90, "positions_from_the_learned_potential_A": [[-9.02, 13.96, 7.09], [-3.0, 6.92, 7.09], [-8.95, 10.44, 7.1], [-6.99, 10.44, 7.61], [-3.98, 8.69, 8.71], [-0.96, 6.96, 8.71], [-0.96, 10.44, 9.81], [-5.03, 10.44, 10.32], [-7.97, 12.13, 10.33], [-1.94, 8.74, 10.33], [-4.02, 8.74, 13.59], [-1.01, 6.92, 13.59], [-6.96, 10.44, 13.6], [-1.98, 5.22, 14.11], [-1.99, 8.69, 15.21], [-8.01, 12.18, 15.21], [-5.0, 10.44, 16.3], [-3.04, 10.44, 16.82], [-2.97, 6.92, 16.82], [-8.99, 13.96, 16.82], [-2.03, 8.74, 20.09], [-8.06, 12.13, 20.09], [-1.96, 5.22, 20.1], [-9.04, 10.44, 20.61], [0.0, 8.69, 21.7], [-3.01, 6.96, 21.7], [-3.02, 10.44, 22.8], [-1.06, 10.44, 23.31], [-0.98, 6.92, 23.32], [-3.99, 8.74, 23.32], [-6.01, 8.74, 7.09], [-9.02, 6.92, 7.09], [-5.93, 5.22, 7.1], [-3.97, 5.22, 7.61], [-0.96, 3.48, 8.71], [-6.99, 6.96, 8.71], [-6.99, 10.44, 9.81], [-2.02, 5.22, 10.32], [-4.95, 6.92, 10.33], [-7.97, 8.74, 10.33], [-1.01, 3.52, 13.59], [-7.04, 6.92, 13.59], [-3.95, 5.22, 13.6], [-8.01, 5.22, 14.11], [-8.01, 8.69, 15.21], [-5.0, 6.96, 15.21], [-1.99, 5.22, 16.3], [-0.03, 5.22, 16.82], [-8.99, 6.92, 16.82], [-5.98, 8.74, 16.82], [-8.06, 8.74, 20.09], [-5.05, 6.92, 20.09], [-7.99, 5.22, 20.1], [-6.02, 5.22, 20.61], [-6.03, 8.69, 21.7], [0.0, 1.74, 21.7], [-0.0, 5.22, 22.8], [-7.08, 10.44, 23.31], [-7.01, 6.92, 23.32], [-0.98, 3.52, 23.32], [-3.0, 3.52, 7.09], [-6.01, 12.13, 7.09], [-2.92, 10.44, 7.1], [-0.96, 10.44, 7.61], [-6.99, 13.91, 8.71], [-3.98, 12.18, 8.71], [-3.98, 5.22, 9.81], [-8.04, 5.22, 10.32], [-1.94, 1.7, 10.33], [-4.95, 3.52, 10.33], [-7.04, 13.96, 13.59], [-4.02, 12.13, 13.59], [-0.93, 10.44, 13.6], [-5.0, 10.44, 14.11], [-5.0, 3.48, 15.21], [-1.99, 1.74, 15.21], [-8.02, 5.22, 16.3], [-6.06, 5.22, 16.82], [-5.98, 12.13, 16.82], [-2.97, 3.52, 16.82], [-5.05, 3.52, 20.09], [-2.03, 1.7, 20.09], [-4.97, 10.44, 20.1], [-3.01, 10.44, 20.61], [-3.01, 3.48, 21.7], [-6.03, 12.18, 21.7], [-6.03, 5.22, 22.8], [-4.07, 5.22, 23.31], [-3.99, 12.13, 23.32], [-7.01, 13.96, 23.32], [-2.28, 9.62, 40.68], [-3.03, 8.33, 40.91], [-4.45, 8.47, 40.27], [-5.3, 6.99, 40.2], [-3.34, 10.39, 38.58], [-4.17, 8.95, 38.61], [-3.32, 7.81, 37.85], [-4.18, 6.34, 37.83], [-2.2, 9.76, 36.29], [-3.05, 8.29, 36.3], [-4.46, 8.45, 35.51], [-5.31, 6.98, 35.5], [-3.33, 10.41, 33.95], [-4.18, 8.94, 33.96], [-3.33, 7.8, 33.17], [-4.18, 6.33, 33.16], [-2.2, 9.76, 31.62], [-3.05, 8.29, 31.63], [-4.46, 8.45, 30.83], [-5.31, 6.98, 30.82], [-3.33, 10.42, 29.28], [-4.18, 8.94, 29.28], [-5.6, 9.09, 28.53], [-6.43, 7.64, 28.5], [-2.19, 9.76, 26.87], [-3.05, 8.29, 26.91], [-4.54, 8.32, 26.4], [-5.29, 7.02, 26.21], [-2.28, 4.4, 40.68], [-3.03, 3.11, 40.91], [-4.45, 3.25, 40.27], [-5.3, 12.21, 40.2], [-3.34, 5.17, 38.58], [-4.17, 3.73, 38.61], [-3.32, 2.59, 37.85], [-4.18, 11.56, 37.83], [-2.2, 4.54, 36.29], [-3.05, 3.07, 36.3], [-4.46, 3.23, 35.51], [-5.31, 12.2, 35.5], [-3.33, 5.19, 33.95], [-4.18, 3.72, 33.96], [-3.33, 2.58, 33.17], [-4.18, 11.55, 33.16], [-2.2, 4.54, 31.62], [-3.05, 3.07, 31.63], [-4.46, 3.23, 30.83], [-5.31, 12.2, 30.82], [-3.33, 5.2, 29.27], [-4.18, 3.72, 29.28], [-5.6, 3.87, 28.55], [-6.43, 12.86, 28.52], [-2.19, 4.56, 26.86], [-3.04, 3.07, 26.91], [-4.54, 3.09, 26.43], [-5.29, 12.24, 26.22], [-0.02, 8.31, 40.68], [-0.77, 7.02, 40.91], [-2.19, 7.16, 40.27], [-3.04, 5.69, 40.2], [-1.08, 9.09, 38.58], [-1.91, 7.65, 38.61], [-1.06, 6.51, 37.85], [-1.92, 5.03, 37.83], [-8.98, 13.67, 36.29], [-0.79, 6.98, 36.3], [-2.2, 7.15, 35.51], [-3.05, 5.68, 35.5], [-1.07, 9.1, 33.95], [-1.92, 7.64, 33.96], [-1.07, 6.49, 33.17], [-1.92, 5.03, 33.16], [-8.98, 13.67, 31.62], [-0.79, 6.98, 31.63], [-2.2, 7.15, 30.83], [-3.05, 5.68, 30.82], [-1.07, 9.11, 29.28], [-1.92, 7.64, 29.29], [-3.34, 7.78, 28.54], [-4.18, 6.34, 28.5], [-8.98, 13.68, 26.88], [-0.79, 6.99, 26.94], [-2.27, 7.01, 26.44], [-3.02, 5.72, 26.22], [-0.02, 3.09, 40.68], [-0.77, 1.8, 40.91], [-2.19, 1.94, 40.27], [-3.04, 10.91, 40.2], [-1.08, 3.87, 38.58], [-1.91, 2.43, 38.61], [-1.06, 1.29, 37.85], [-1.92, 10.25, 37.83], [-8.98, 8.45, 36.29], [-0.79, 1.76, 36.3], [-2.2, 1.93, 35.51], [-3.05, 10.9, 35.5], [-1.07, 3.89, 33.95], [-1.92, 2.42, 33.96], [-1.07, 1.28, 33.17], [-1.92, 10.24, 33.16], [-8.98, 8.45, 31.62], [-0.79, 1.76, 31.63], [-2.2, 1.93, 30.83], [-3.05, 10.9, 30.82], [-1.06, 3.9, 29.28], [-1.92, 2.42, 29.28], [-3.34, 2.56, 28.54], [-4.17, 11.56, 28.5], [-8.97, 8.47, 26.86], [-0.78, 1.77, 26.91], [-2.28, 1.79, 26.43], [-3.02, 10.93, 26.21], [-6.8, 12.23, 40.68], [-7.55, 10.94, 40.91], [-8.97, 11.08, 40.27], [-0.78, 4.38, 40.2], [-7.86, 13.0, 38.58], [-8.69, 11.56, 38.61], [-7.84, 10.42, 37.85], [-8.7, 8.95, 37.83], [-6.72, 12.37, 36.29], [-7.57, 10.9, 36.3], [-8.98, 11.06, 35.51], [-0.79, 4.37, 35.5], [-7.85, 13.02, 33.95], [-8.7, 11.55, 33.96], [-7.85, 10.41, 33.17], [-8.7, 8.94, 33.16], [-6.72, 12.37, 31.62], [-7.57, 10.9, 31.63], [-8.98, 11.06, 30.83], [-0.79, 4.37, 30.82], [-7.84, 13.03, 29.28], [-8.7, 11.55, 29.29], [-1.08, 6.48, 28.55], [-1.92, 5.03, 28.51], [-6.71, 12.37, 26.87], [-7.56, 10.9, 26.93], [-0.01, 5.72, 26.45], [-0.76, 4.43, 26.23], [-6.8, 7.01, 40.68], [-7.55, 5.72, 40.91], [-8.97, 5.86, 40.27], [-0.78, 9.6, 40.2], [-7.86, 7.78, 38.58], [-8.69, 6.34, 38.61], [-7.84, 5.2, 37.85], [-8.7, 14.17, 37.83], [-6.72, 7.15, 36.29], [-7.57, 5.68, 36.3], [-8.98, 5.84, 35.51], [-0.79, 9.59, 35.5], [-7.85, 7.8, 33.95], [-8.7, 6.33, 33.96], [-7.85, 5.19, 33.17], [-8.7, 14.16, 33.16], [-6.72, 7.15, 31.62], [-7.57, 5.68, 31.63], [-8.98, 5.84, 30.83], [-0.79, 9.59, 30.82], [-7.84, 7.81, 29.27], [-8.7, 6.33, 29.28], [-1.08, 1.26, 28.55], [-1.92, 10.25, 28.51], [-6.71, 7.16, 26.85], [-7.56, 5.68, 26.91], [-0.02, 0.48, 26.44], [-0.76, 9.62, 26.24], [-4.54, 10.92, 40.68], [-5.29, 9.63, 40.91], [-6.71, 9.77, 40.27], [-7.56, 8.3, 40.2], [-5.6, 11.7, 38.58], [-6.43, 10.26, 38.61], [-5.58, 9.12, 37.85], [-6.44, 7.64, 37.83], [-4.46, 11.06, 36.29], [-5.31, 9.59, 36.3], [-6.72, 9.76, 35.51], [-7.57, 8.29, 35.5], [-5.59, 11.71, 33.95], [-6.44, 10.25, 33.96], [-5.59, 9.1, 33.17], [-6.44, 7.64, 33.16], [-4.46, 11.06, 31.62], [-5.31, 9.59, 31.63], [-6.72, 9.76, 30.83], [-7.57, 8.29, 30.82], [-5.58, 11.72, 29.28], [-6.43, 10.25, 29.28], [-7.86, 10.39, 28.55], [-8.69, 8.95, 28.51], [-4.45, 11.07, 26.86], [-5.31, 9.6, 26.9], [-6.8, 9.62, 26.41], [-7.55, 8.33, 26.21], [-4.54, 5.7, 40.68], [-5.29, 4.41, 40.91], [-6.71, 4.55, 40.27], [-7.56, 13.52, 40.2], [-5.6, 6.48, 38.58], [-6.43, 5.04, 38.61], [-5.58, 3.9, 37.85], [-6.44, 12.86, 37.83], [-4.46, 5.84, 36.29], [-5.31, 4.37, 36.3], [-6.72, 4.54, 35.51], [-7.57, 13.51, 35.5], [-5.59, 6.5, 33.95], [-6.44, 5.03, 33.96], [-5.59, 3.88, 33.17], [-6.44, 12.85, 33.16], [-4.46, 5.84, 31.62], [-5.31, 4.37, 31.63], [-6.72, 4.54, 30.83], [-7.57, 13.51, 30.82], [-5.59, 6.51, 29.27], [-6.44, 5.03, 29.29], [-7.86, 5.17, 28.55], [-8.69, 14.17, 28.52], [-4.45, 5.86, 26.86], [-5.31, 4.38, 26.91], [-6.81, 4.39, 26.44], [-7.55, 13.53, 26.25]], "relaxed_positions_A": [[-9.02, 13.96, 7.09], [-3.0, 6.92, 7.09], [-8.95, 10.44, 7.1], [-6.99, 10.44, 7.61], [-3.98, 8.69, 8.71], [-0.96, 6.96, 8.71], [-0.96, 10.44, 9.81], [-5.03, 10.44, 10.32], [-7.97, 12.13, 10.33], [-1.94, 8.74, 10.33], [-4.02, 8.74, 13.59], [-1.01, 6.92, 13.59], [-6.96, 10.44, 13.6], [-1.98, 5.22, 14.11], [-1.99, 8.69, 15.21], [-8.01, 12.18, 15.21], [-5.0, 10.44, 16.3], [-3.04, 10.44, 16.82], [-2.97, 6.92, 16.82], [-8.99, 13.96, 16.82], [-2.04, 8.73, 20.1], [-8.06, 12.14, 20.1], [-1.95, 5.23, 20.1], [-9.03, 10.44, 20.62], [0.0, 8.7, 21.7], [-3.02, 6.95, 21.72], [-3.01, 10.46, 22.82], [-1.04, 10.46, 23.28], [-0.98, 6.91, 23.35], [-3.99, 8.76, 23.37], [-6.01, 8.74, 7.09], [-9.02, 6.92, 7.09], [-5.93, 5.22, 7.1], [-3.97, 5.22, 7.61], [-0.96, 3.48, 8.71], [-6.99, 6.96, 8.71], [-6.99, 10.44, 9.81], [-2.02, 5.22, 10.32], [-4.95, 6.92, 10.33], [-7.97, 8.74, 10.33], [-1.01, 3.52, 13.59], [-7.04, 6.92, 13.59], [-3.95, 5.22, 13.6], [-8.01, 5.22, 14.11], [-8.01, 8.69, 15.21], [-5.0, 6.96, 15.21], [-1.99, 5.22, 16.3], [-0.03, 5.22, 16.82], [-8.99, 6.92, 16.82], [-5.98, 8.74, 16.82], [-8.05, 8.75, 20.08], [-5.04, 6.94, 20.07], [-7.99, 5.22, 20.06], [-6.02, 5.23, 20.56], [-6.03, 8.69, 21.72], [0.0, 1.74, 21.66], [-0.01, 5.2, 22.83], [-7.08, 10.44, 23.35], [-7.02, 6.9, 23.3], [-1.0, 3.48, 23.28], [-3.0, 3.52, 7.09], [-6.01, 12.13, 7.09], [-2.92, 10.44, 7.1], [-0.96, 10.44, 7.61], [-6.99, 13.91, 8.71], [-3.98, 12.18, 8.71], [-3.98, 5.22, 9.81], [-8.04, 5.22, 10.32], [-1.94, 1.7, 10.33], [-4.95, 3.52, 10.33], [-7.04, 13.96, 13.59], [-4.02, 12.13, 13.59], [-0.93, 10.44, 13.6], [-5.0, 10.44, 14.11], [-5.0, 3.48, 15.21], [-1.99, 1.74, 15.21], [-8.02, 5.22, 16.3], [-6.06, 5.22, 16.82], [-5.98, 12.13, 16.82], [-2.97, 3.52, 16.82], [-5.05, 3.52, 20.05], [-2.05, 1.68, 20.06], [-4.99, 10.43, 20.11], [-3.02, 10.43, 20.62], [-3.02, 3.48, 21.67], [-6.02, 12.19, 21.7], [-6.02, 5.22, 22.75], [-4.08, 5.21, 23.3], [-4.0, 12.17, 23.29], [-7.0, 13.97, 23.29], [-2.28, 9.62, 40.69], [-3.02, 8.33, 40.92], [-4.45, 8.47, 40.28], [-5.3, 6.99, 40.22], [-3.34, 10.4, 38.59], [-4.17, 8.95, 38.63], [-3.32, 7.81, 37.86], [-4.17, 6.34, 37.85], [-2.2, 9.76, 36.3], [-3.04, 8.29, 36.31], [-4.46, 8.45, 35.52], [-5.31, 6.98, 35.51], [-3.33, 10.41, 33.96], [-4.18, 8.94, 33.98], [-3.33, 7.8, 33.18], [-4.18, 6.33, 33.17], [-2.2, 9.76, 31.63], [-3.04, 8.29, 31.64], [-4.46, 8.45, 30.85], [-5.31, 6.98, 30.84], [-3.32, 10.42, 29.28], [-4.18, 8.94, 29.29], [-5.6, 9.09, 28.54], [-6.43, 7.64, 28.51], [-2.19, 9.76, 26.87], [-3.05, 8.29, 26.91], [-4.53, 8.32, 26.39], [-5.28, 7.02, 26.21], [-2.28, 4.4, 40.69], [-3.02, 3.11, 40.92], [-4.45, 3.25, 40.28], [-5.3, 12.21, 40.22], [-3.34, 5.18, 38.59], [-4.17, 3.73, 38.63], [-3.32, 2.59, 37.86], [-4.17, 11.56, 37.85], [-2.2, 4.54, 36.3], [-3.04, 3.07, 36.31], [-4.46, 3.23, 35.52], [-5.31, 12.2, 35.51], [-3.33, 5.19, 33.96], [-4.18, 3.72, 33.98], [-3.33, 2.58, 33.18], [-4.18, 11.55, 33.17], [-2.2, 4.54, 31.63], [-3.04, 3.07, 31.64], [-4.46, 3.23, 30.85], [-5.31, 12.2, 30.84], [-3.32, 5.2, 29.28], [-4.17, 3.72, 29.29], [-5.6, 3.87, 28.55], [-6.43, 12.86, 28.53], [-2.19, 4.56, 26.86], [-3.04, 3.07, 26.91], [-4.54, 3.09, 26.42], [-5.29, 12.24, 26.23], [-0.02, 8.32, 40.69], [-0.76, 7.03, 40.92], [-2.19, 7.16, 40.28], [-3.04, 5.69, 40.22], [-1.08, 9.09, 38.59], [-1.91, 7.65, 38.63], [-1.06, 6.51, 37.86], [-1.91, 5.03, 37.85], [-8.98, 13.67, 36.3], [-0.78, 6.98, 36.31], [-2.2, 7.15, 35.52], [-3.05, 5.68, 35.51], [-1.07, 9.11, 33.96], [-1.91, 7.64, 33.98], [-1.07, 6.5, 33.18], [-1.92, 5.03, 33.17], [-8.98, 13.67, 31.63], [-0.78, 6.98, 31.64], [-2.2, 7.15, 30.85], [-3.05, 5.68, 30.84], [-1.07, 9.12, 29.29], [-1.92, 7.64, 29.3], [-3.34, 7.78, 28.54], [-4.17, 6.34, 28.51], [-8.98, 13.68, 26.89], [-0.79, 6.99, 26.94], [-2.27, 7.01, 26.42], [-3.02, 5.72, 26.23], [-0.02, 3.1, 40.69], [-0.76, 1.81, 40.92], [-2.19, 1.95, 40.28], [-3.04, 10.91, 40.22], [-1.08, 3.87, 38.59], [-1.91, 2.43, 38.63], [-1.06, 1.29, 37.86], [-1.91, 10.25, 37.85], [-8.98, 8.45, 36.3], [-0.78, 1.77, 36.31], [-2.2, 1.93, 35.52], [-3.05, 10.9, 35.51], [-1.07, 3.89, 33.96], [-1.91, 2.42, 33.98], [-1.07, 1.28, 33.18], [-1.92, 10.25, 33.17], [-8.98, 8.45, 31.63], [-0.78, 1.77, 31.64], [-2.2, 1.93, 30.85], [-3.05, 10.9, 30.84], [-1.06, 3.9, 29.28], [-1.92, 2.42, 29.29], [-3.34, 2.56, 28.55], [-4.17, 11.56, 28.51], [-8.97, 8.47, 26.86], [-0.79, 1.77, 26.91], [-2.28, 1.79, 26.42], [-3.02, 10.93, 26.21], [-6.8, 12.23, 40.69], [-7.54, 10.94, 40.92], [-8.97, 11.08, 40.28], [-0.78, 4.38, 40.22], [-7.86, 13.0, 38.59], [-8.69, 11.56, 38.63], [-7.84, 10.42, 37.86], [-8.69, 8.95, 37.85], [-6.72, 12.37, 36.3], [-7.57, 10.9, 36.31], [-8.98, 11.06, 35.52], [-0.79, 4.37, 35.51], [-7.85, 13.02, 33.96], [-8.7, 11.55, 33.98], [-7.85, 10.41, 33.18], [-8.7, 8.94, 33.17], [-6.72, 12.37, 31.63], [-7.57, 10.9, 31.64], [-8.98, 11.06, 30.85], [-0.79, 4.37, 30.84], [-7.84, 13.03, 29.29], [-8.7, 11.55, 29.3], [-1.08, 6.48, 28.55], [-1.91, 5.03, 28.52], [-6.71, 12.37, 26.88], [-7.56, 10.9, 26.93], [-0.01, 5.72, 26.44], [-0.75, 4.43, 26.24], [-6.8, 7.01, 40.69], [-7.54, 5.72, 40.92], [-8.97, 5.86, 40.28], [-0.78, 9.6, 40.22], [-7.86, 7.79, 38.59], [-8.69, 6.34, 38.63], [-7.84, 5.2, 37.86], [-8.69, 14.17, 37.85], [-6.72, 7.15, 36.3], [-7.57, 5.68, 36.31], [-8.98, 5.84, 35.52], [-0.79, 9.59, 35.51], [-7.85, 7.8, 33.96], [-8.7, 6.33, 33.98], [-7.85, 5.19, 33.18], [-8.7, 14.16, 33.17], [-6.72, 7.15, 31.63], [-7.57, 5.68, 31.64], [-8.98, 5.84, 30.85], [-0.79, 9.59, 30.84], [-7.84, 7.81, 29.28], [-8.7, 6.33, 29.29], [-1.08, 1.26, 28.55], [-1.92, 10.26, 28.52], [-6.71, 7.16, 26.85], [-7.57, 5.68, 26.91], [-0.02, 0.48, 26.43], [-0.76, 9.62, 26.25], [-4.54, 10.92, 40.69], [-5.28, 9.64, 40.92], [-6.71, 9.77, 40.28], [-7.56, 8.3, 40.22], [-5.6, 11.7, 38.59], [-6.43, 10.26, 38.63], [-5.58, 9.12, 37.86], [-6.43, 7.64, 37.85], [-4.46, 11.06, 36.3], [-5.31, 9.59, 36.31], [-6.72, 9.76, 35.52], [-7.57, 8.29, 35.51], [-5.59, 11.72, 33.96], [-6.44, 10.25, 33.98], [-5.59, 9.11, 33.18], [-6.44, 7.64, 33.17], [-4.46, 11.06, 31.63], [-5.31, 9.59, 31.64], [-6.72, 9.76, 30.85], [-7.57, 8.29, 30.84], [-5.58, 11.72, 29.28], [-6.43, 10.24, 29.29], [-7.86, 10.39, 28.55], [-8.69, 8.95, 28.52], [-4.46, 11.07, 26.85], [-5.31, 9.59, 26.9], [-6.8, 9.63, 26.4], [-7.55, 8.33, 26.22], [-4.54, 5.71, 40.69], [-5.28, 4.42, 40.92], [-6.71, 4.55, 40.28], [-7.56, 13.52, 40.22], [-5.6, 6.48, 38.59], [-6.43, 5.04, 38.63], [-5.58, 3.9, 37.86], [-6.43, 12.86, 37.85], [-4.46, 5.84, 36.3], [-5.31, 4.38, 36.31], [-6.72, 4.54, 35.52], [-7.57, 13.51, 35.51], [-5.59, 6.5, 33.96], [-6.44, 5.03, 33.98], [-5.59, 3.89, 33.18], [-6.44, 12.86, 33.17], [-4.46, 5.84, 31.63], [-5.31, 4.38, 31.64], [-6.72, 4.54, 30.85], [-7.57, 13.51, 30.84], [-5.58, 6.51, 29.28], [-6.44, 5.03, 29.29], [-7.86, 5.17, 28.55], [-8.69, 14.17, 28.53], [-4.45, 5.86, 26.86], [-5.31, 4.37, 26.91], [-6.81, 4.39, 26.44], [-7.56, 13.53, 26.26]], "largest_force_eV_per_A": 0.048}, "run_times": ["structure search with the learned potential PET-MAD and D3 (314 atoms): 607 s on 16 vCPUs (Intel Xeon).", "r²SCAN+rVV10 potentials and edges of a bulk crystal in our DFT code, 2 runs (4 to 10 atoms): 3 to 22 s each on 16 vCPUs (AMD EPYC).", "HSE06 band edges of a bulk crystal in our DFT code, 2 runs (4 to 10 atoms): 4 to 52 s each on 16 vCPUs (AMD EPYC).", "r²SCAN+rVV10 relaxation of a slab in our DFT code, 3 runs (90 to 314 atoms): 71 to 857 s each on 16 vCPUs (AMD EPYC, Intel Xeon).", "r²SCAN+rVV10 single point of a slab in our DFT code, 3 runs (90 to 314 atoms): 40 to 501 s each on 16 vCPUs (AMD EPYC, Intel Xeon)."]}